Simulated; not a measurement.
{"film": "amorphous InGaZnO₄ of low density (5.53 g/cm³)", "defect": "an oxygen vacancy", "series": "Oxygen vacancies in amorphous InGaZnO₄ of low density (5.53 g/cm³), from site to site", "method": "Plane-wave PAW DFT in our DFT code, at the one k-point (¼, ¼, ¼) and at the film's own fixed lattice. r²SCAN found the structures, with the middle of a smooth cutoff at 330 eV in the searches and then at 540 eV. HSE06, DD-PBE0 and HISS are single points at those structures, at 510 eV. DD-PBE0 has 1/ε∞ = 0.292 of exact exchange, by the film's calculated ε∞, and HISS is a double range-separated hybrid. An even number of electrons was relaxed without spin, and then tested for a lower magnetic state in r²SCAN, but in the hybrids only at saddles with a narrow gap. \"HSE06, relaxed\" is no single point, but has each structure converged again in HSE06. At each charge DFT relaxed starting structures about the site, and for a full shell that stayed there a learned potential proposed more. The lowest form at the site was taken, which needn't be the lowest in the cell. Where hops were searched, it then settled, step by step, into any lower minimum that it reaches with its electrons kept, either over less than 0.2 eV or, if that minimum is no hop away, by a way no higher than its lowest hop. Values are for the settled form unless they say otherwise. A vacancy lies at that O site of the perfect film which is left over when all O are matched to those by the least movement, so it can move while trapped electrons stay on some of the same metals. An ionised one often settles at another site, and its main level then includes that move. Annealing, which wasn't done, would let an ionised one find lower sites and the glass close up further about it, and so raise its levels. A hop moves an O or H by over 1.5 Å to another site, or changes what an H is bonded to. It keeps any trapped electrons at every minimum and saddle on its way, and in r²SCAN has a barrier back of at least 0.15 eV. Its barrier is r²SCAN's highest saddle over the start, with no zero-point energy or correction for images. Where it has several, those within 0.1 eV of that one were tested too, and some lower ones, as where its prefactor is large. Its rate adds the waiting time over any of them that lengthens the wait by a quarter or more in some method. An untested one may still be the slowest. A rate is along that one way, and counts no time in any minimum but the start. A hop's end may fall further. A single hop may be undone, so these aren't the activation energies of diffusion. Climbing-image nudged elastic bands (NEBs) ran towards the likeliest neighbouring minima. A saddle was sought at each hump, and any that converged was relaxed down both sides, until saddles, or NEBs with no hump, joined the two ends, or a few rounds had run. The lowest hops found are given, with each sort of end in turn. Rates are from harmonic transition-state theory with quantum modes and no thermal expansion, times Skodje and Truhlar's tunnelling factor for a parabolic barrier. A prefactor is one saddle's rate divided by exp(−barrier/kT), so it includes the zero-point energy, which the barrier leaves out. Every method's rate has r²SCAN's prefactor, in which any other mode within 15 cm⁻¹ of zero counts as 15. The modes are the whole cell's, at the lower cutoff. Structures and charges are r²SCAN's. In, Ga and Zn count as bonded to O within 2.65, 2.35 and 2.5 Å, and to H within 2.45, 2.2 and 2.25. A bond to O is broken or made if it passes that by 0.15 Å on both sides. Coordinates are in Å from the O, the vacant site, the H or the middle of two H.", "film's_making": "The film is modelled by 8 cubic, periodic and stoichiometric cells of 168 atoms, with no surface and no hydrogen of their own. A learned potential cooled each from a melt, at 10 K/ps from 1,900 to 700 K, in a swollen box that it then released, which left it less dense, with wider voids. r²SCAN relaxed the cells to zero pressure, though a cube keeps a shear stress of about 1 GPa, and aged them: it put a vacancy (neutral, and +2) or a proton at each O, or a hydride beside each metal atom, relaxed, undid that and relaxed again, and kept any form that was over 0.04 eV lower with no O–O or metal–metal bond. A wider search can still find lower ones. A sputtered or ALD film isn't made so, and its structure may differ.", "known_errors": "At 34 sites r²SCAN's search was repeated with twice the effort and another seed. Of their 50 lowest barriers, 37 stayed within 0.05 eV. The rest moved by a median of 24%, and three several-fold, mostly as the defect began in another form. At the full cutoff and with opposite finite differences, 12 hops' r²SCAN prefactors moved by 0.08 of a decade (root mean square; 20%), but the harmonic approximation itself wasn't tested. Converged again in cells eight times as large, in r²SCAN at the lower cutoff, 61 barriers moved by 0.10 eV (root mean square; 12% of their mean), and most where the defect rearranges the film widely. Nine more had saddles whose filled level lay over r²SCAN's conduction edge or within 0.3 eV of it, and at least four of those ionised. Even with their electrons kept at the defect, the nine fell by 25% on average (17% in HSE06 at those structures), and two by over 75%. At the same structures, 31 r²SCAN barriers differed in VASP by 0.05 eV (root mean square; 6%). Against the RPA at the same structures, 36 barriers of defects with H were on average 12% lower in r²SCAN, and 7 to 8% in HSE06 and DD-PBE0, while HISS's scattered by 12%. For 24 of bare vacancies, the root mean square difference was 5% in HSE06 and DD-PBE0, 10% in r²SCAN and 14% in HISS. ", "lab_check": "We found no measured barrier or rate that is known to be this defect's, so these values are unchecked. Models of films' anneals and transistors' drift that were built on like calculations have missed their tests against measurements.", "cell": {"atoms": "In24 Ga24 Zn24 O96", "side_Å": 13.19, "film's_density_g/cm³": 5.53}, "site": "cell 8, site 88 (InGa2), an O that was chosen at random, apart from its cell's others", "charges": [{"charge": "+2", "start": {"vacant_O_site_in_the_perfect_film": {"its_metals_(and_how_many_O_each_has)": "Ga at 1.82 Å (4 O), Ga at 1.83 Å (4 O), In at 2.10 Å (5 O)", "Bader_charge_e": -1.33, "electron's_potential_energy_over_the_mean_at_O_eV": -0.23}}, "search": "9 relaxations at neighbouring places, 20 NEBs and 21 saddles", "hops": [{"hop": "the vacancy moves", "saddles_on_the_way": 2, "film's_change": {"furthest_move": "O by 2.11 Å", "move_over_0.5_Å": "5 O, 2 Ga, 2 Zn and 1 In", "bonds_broken": "2 In–O, 2 Ga–O and 3 Zn–O", "bonds_made": "1 In–O, 2 Ga–O and 2 Zn–O"}, "saddle": {"its_unstable_mode_moves_most": "O", "moving_O's_metals": "In at 1.98 Å (4 O), In at 2.06 Å (5 O)", "atoms_within_3.5_Å_of_the_moving_O_xyz": "O 0.00 0.00 0.00; In 0.22 1.82 -0.74; In -1.37 -0.52 1.45; O -2.99 -0.21 0.10; Ga -0.08 -1.33 -2.82; O -1.89 2.48 -0.23; Zn 2.42 -0.82 1.91; O -1.29 1.47 2.56; Zn 0.61 1.88 2.64; O 2.06 -2.41 1.01; O 1.61 -0.81 -2.80; O -0.49 -1.78 2.81; O 0.53 1.96 -2.77; Ga -3.05 1.21 -1.08; O 2.08 0.82 2.68", "imaginary_wavenumber_cm⁻¹": 90}, "end": {"metals_about_the_emptied_site": "In2Zn"}, "end_over_the_start_eV": {"r²SCAN": -0.23, "HSE06": -0.28, "DD-PBE0": -0.29, "HISS": -0.37, "HSE06, relaxed": -0.29}, "barrier_eV": {"r²SCAN": 1.21, "HSE06": 1.26, "DD-PBE0": 1.29, "HISS": 1.33, "HSE06, relaxed": 1.26}, "barrier's_range_across_methods": {"eV": 0.12, "percent_of_their_mean": 9}, "repeats": [{"method": "Exact exchange with RPA correlation in our DFT code, on r²SCAN's orbitals, with a screening cutoff of 200 eV and at the same k-point and structures. The program warns of so coarse a mesh, but in one InGaZnO₄ cell a 2×2×2 one moved a level and two barriers by under 0.01 eV (about 1% of a barrier).", "barrier_eV": 1.27}], "zero-point_change_eV": -0.04, "rates": {"100 °C": {"prefactor_THz": 83.0, "log10_of_the_rate_per_second": {"r²SCAN": -2.4, "HSE06": -3.1, "DD-PBE0": -3.5, "HISS": -4.0, "HSE06, relaxed": -3.1}, "range_in_decades": 1.6}, "250 °C": {"prefactor_THz": 76.0, "log10_of_the_rate_per_second": {"r²SCAN": 2.2, "HSE06": 1.7, "DD-PBE0": 1.4, "HISS": 1.1, "HSE06, relaxed": 1.8}, "range_in_decades": 1.1}, "400 °C": {"prefactor_THz": 74.0, "log10_of_the_rate_per_second": {"r²SCAN": 4.8, "HSE06": 4.4, "DD-PBE0": 4.2, "HISS": 3.9, "HSE06, relaxed": 4.4}, "range_in_decades": 0.9}}}, {"hop": "the vacancy moves", "saddles_on_the_way": 3, "film's_change": {"furthest_move": "O by 2.68 Å", "move_over_0.5_Å": "2 O, 2 Ga and 1 In", "bonds_broken": "2 In–O, 2 Ga–O and 1 Zn–O", "bonds_made": "2 In–O, 1 Ga–O and 1 Zn–O"}, "saddle": {"its_unstable_mode_moves_most": "O", "moving_O's_metals": "Ga at 1.77 Å (3 O), In at 2.13 Å (5 O), In at 2.46 Å (5 O)", "atoms_within_3.5_Å_of_the_moving_O_xyz": "O 0.00 0.00 0.00; Ga -0.39 -1.63 -0.58; In 0.41 1.51 1.44; In 1.79 0.76 -1.50; O 1.03 2.36 -0.45; Ga -2.54 0.41 1.09; O -1.21 -1.53 -2.15; O 0.51 0.19 3.00; O 0.26 -3.07 0.20; O -1.81 1.91 1.92; O 0.93 0.34 -3.29", "imaginary_wavenumber_cm⁻¹": 156}, "end": {"metals_about_the_emptied_site": "In2Ga"}, "end_over_the_start_eV": {"r²SCAN": 0.34, "HSE06": 0.35, "DD-PBE0": 0.38, "HISS": 0.44}, "barrier_eV": {"r²SCAN": 1.25, "HSE06": 1.38, "DD-PBE0": 1.46, "HISS": 1.68, "HSE06, relaxed": 1.38}, "barrier's_range_across_methods": {"eV": 0.43, "percent_of_their_mean": 30}, "zero-point_change_eV": -0.08, "rates": {"100 °C": {"prefactor_THz": 29.0, "log10_of_the_rate_per_second": {"r²SCAN": -3.4, "HSE06": -5.1, "DD-PBE0": -6.2, "HISS": -9.2, "HSE06, relaxed": -5.2}, "range_in_decades": 5.8}, "250 °C": {"prefactor_THz": 20.0, "log10_of_the_rate_per_second": {"r²SCAN": 1.3, "HSE06": 0.0, "DD-PBE0": -0.7, "HISS": -2.9, "HSE06, relaxed": 0.0}, "range_in_decades": 4.2}, "400 °C": {"prefactor_THz": 17.0, "log10_of_the_rate_per_second": {"r²SCAN": 3.9, "HSE06": 2.9, "DD-PBE0": 2.3, "HISS": 0.7, "HSE06, relaxed": 2.9}, "range_in_decades": 3.2}}, "notes": ["At the end, relaxing in HSE06 led to another structure, with a move of 1.9 Å, so that has no value."]}, {"hop": "the vacancy moves", "saddles_on_the_way": 3, "film's_change": {"furthest_move": "O by 1.83 Å", "move_over_0.5_Å": "6 O and 2 Ga", "bonds_broken": "2 Ga–O and 1 Zn–O", "bonds_made": "1 In–O, 2 Ga–O and 2 Zn–O"}, "saddle": {"its_unstable_mode_moves_most": "O", "moving_O's_metals": "Ga at 1.74 Å (4 O), Zn at 1.86 Å (4 O)", "atoms_within_3.5_Å_of_the_moving_O_xyz": "O 0.00 0.00 0.00; Ga -0.12 0.65 1.61; Zn -0.14 -0.90 -1.62; Zn -2.67 0.54 0.60; O 1.75 -1.36 -1.86; O -0.08 -0.76 2.80; O -1.49 2.04 1.56; O 0.79 3.04 -0.42; Ga 2.64 -1.75 -0.40; O -3.02 -0.98 -0.53; O -1.32 0.08 -2.95; O 0.98 2.01 2.41; O -0.93 -2.69 -1.96", "imaginary_wavenumber_cm⁻¹": 164}, "end": {"metals_about_the_emptied_site": "GaZn2"}, "end_over_the_start_eV": {"r²SCAN": 0.29, "HSE06": 0.28, "DD-PBE0": 0.34, "HISS": 0.52, "HSE06, relaxed": 0.27}, "barrier_eV": {"r²SCAN": 1.25, "HSE06": 1.18, "DD-PBE0": 1.19, "HISS": 1.21, "HSE06, relaxed": 1.18}, "barrier's_range_across_methods": {"eV": 0.07, "percent_of_their_mean": 6}, "zero-point_change_eV": -0.03, "rates": {"100 °C": {"prefactor_THz": 110.0, "log10_of_the_rate_per_second": {"r²SCAN": -2.8, "HSE06": -1.8, "DD-PBE0": -2.0, "HISS": -2.3, "HSE06, relaxed": -1.8}, "range_in_decades": 1.0}, "250 °C": {"prefactor_THz": 120.0, "log10_of_the_rate_per_second": {"r²SCAN": 2.1, "HSE06": 2.7, "DD-PBE0": 2.6, "HISS": 2.4, "HSE06, relaxed": 2.7}, "range_in_decades": 0.7}, "400 °C": {"prefactor_THz": 120.0, "log10_of_the_rate_per_second": {"r²SCAN": 4.7, "HSE06": 5.3, "DD-PBE0": 5.2, "HISS": 5.0, "HSE06, relaxed": 5.3}, "range_in_decades": 0.5}}}]}, {"charge": "0", "start": {"vacant_O_site_in_the_perfect_film": {"its_metals_(and_how_many_O_each_has)": "Ga at 1.82 Å (4 O), Ga at 1.83 Å (4 O), In at 2.10 Å (5 O)", "Bader_charge_e": -1.33, "electron's_potential_energy_over_the_mean_at_O_eV": -0.23}, "trapped_electrons": {"of_the_highest_filled_level": "Ga with 3 O has 20% (and gains 0.61 e), In with 4 O has 15% (and gains 0.51 e)", "closest_of_those_metals": "Ga–In at 2.60 Å, against 3.03 in the perfect film"}}, "search": "10 relaxations at neighbouring places, 25 NEBs and 25 saddles", "ionising": "It can give electrons to the conduction band. In r²SCAN the lowest such way found has its top 1.49 eV over the start. That is only an upper bound, and has no rate, since the band lies well over its true edge at this k-point.", "hops": [{"hop": "the vacancy moves", "saddles_on_the_way": 3, "film's_change": {"furthest_move": "O by 2.57 Å", "move_over_0.5_Å": "2 O, 2 Ga and 1 In", "bonds_broken": "2 In–O and 1 Ga–O", "bonds_made": "1 In–O, 2 Ga–O and 1 Zn–O"}, "saddle": {"its_unstable_mode_moves_most": "O", "moving_O's_metals": "Ga at 1.91 Å (3 O), In at 2.08 Å (5 O), Ga at 2.34 Å (4 O)", "atoms_within_3.5_Å_of_the_moving_O_xyz": "O 0.00 0.00 0.00; Ga -0.14 1.69 -0.88; In 0.67 0.23 1.96; Ga 1.52 -0.19 -1.77; O -1.52 1.46 -2.03; O 1.88 -1.94 -1.46; O 2.47 1.26 1.39; O -1.32 0.15 2.89; O -0.27 3.16 0.35; In -2.71 -0.68 1.65; In 2.48 2.31 -0.42; O 0.83 -3.03 1.52", "imaginary_wavenumber_cm⁻¹": 158}, "end": {"trapped_electrons": {"of_the_highest_filled_level": "In with 4 O has 24% (and gains 0.68 e), In with 4 O has 15% (and gains 0.43 e)", "closest_of_those_metals": "In–In at 2.92 Å, against 3.33 in the perfect film"}, "metals_about_the_emptied_site": "In2Ga"}, "end_over_the_start_eV": {"r²SCAN": -0.15, "HSE06": -0.11, "DD-PBE0": -0.09, "HISS": -0.04, "HSE06, relaxed": -0.11}, "barrier_eV": {"r²SCAN": 1.31, "HSE06": 1.41, "DD-PBE0": 1.51, "HISS": 1.75, "HSE06, relaxed": 1.41}, "barrier's_range_across_methods": {"eV": 0.43, "percent_of_their_mean": 29}, "repeats": [{"method": "Exact exchange with RPA correlation in our DFT code, on r²SCAN's orbitals, with a screening cutoff of 200 eV and at the same k-point and structures. The program warns of so coarse a mesh, but in one InGaZnO₄ cell a 2×2×2 one moved a level and two barriers by under 0.01 eV (about 1% of a barrier).", "barrier_eV": 1.49}], "zero-point_change_eV": -0.08, "other_saddles_that_slow_it": [{"over_r²SCAN's_highest_eV": {"r²SCAN": -0.13, "HSE06": 0.05, "DD-PBE0": 0.16, "HISS": 0.28}, "imaginary_wavenumber_cm⁻¹": 126, "zero-point_change_eV": -0.12, "prefactor_THz": {"100 °C": 840.0, "250 °C": 520.0, "400 °C": 430.0}}], "rates": {"100 °C": {"prefactor_THz": 110.0, "log10_of_the_rate_per_second": {"DD-PBE0": -7.6, "HISS": -12.5, "HSE06, relaxed": -5.2}, "range_in_decades": 7.2}, "250 °C": {"prefactor_THz": 74.0, "log10_of_the_rate_per_second": {"DD-PBE0": -1.4, "HISS": -4.8, "HSE06, relaxed": 0.1}, "range_in_decades": 4.9}, "400 °C": {"prefactor_THz": 64.0, "log10_of_the_rate_per_second": {"DD-PBE0": 2.0, "HISS": -0.6, "HSE06, relaxed": 3.1}, "range_in_decades": 3.7}}, "notes": ["Its rates count the other saddle given too, while the barrier and the prefactor beside them are those of r²SCAN's highest alone. A height over it is from single points at both saddles, as the search left them, with spin tested only at a narrow gap. Relaxed HSE06 takes HSE06's.", "It has no rate in r²SCAN and HSE06, where at another of its saddles the highest filled level lies over the conduction edge or within 0.3 eV of it."]}]}], "note_on_the_runs": "A run of rough relaxations has up to four, with the time of all and the steps of the longest.", "run_times": ["rough r²SCAN relaxations of a search, in our DFT code, 6 runs (167 atoms): 126 to 587 s each on 8 vCPUs (AMD EPYC).", "rough r²SCAN bands, with their saddles and descents, in our DFT code, 45 runs (167 atoms): 178 to 1,603 s each on 8 vCPUs (AMD EPYC).", "r²SCAN saddle search and single point, in our DFT code, 5 runs (167 atoms): 240 to 363 s each on 8 vCPUs (AMD EPYC).", "single points in HSE06, DD-PBE0, HISS, with the search for lower states, in our DFT code, 8 runs (167 atoms): 43 to 106 s each on one H200.", "HSE06 saddle search and single point, in our DFT code, 4 runs (167 atoms): 29 to 30 s each on one H200.", "r²SCAN relaxation and single point, in our DFT code, 4 runs (167 atoms): 266 to 386 s each on 8 vCPUs (AMD EPYC).", "HSE06 relaxation and single point, in our DFT code, 4 runs (167 atoms): 22 to 36 s each on one H200.", "the whole cell's rough r²SCAN force constants, by finite differences, in our DFT code, 6 runs (167 atoms): 159 to 191 s each on one H200.", "single point with r²SCAN, then the RPA, in our DFT code, 4 runs (167 atoms): 94 to 106 s each on one H200.", "the whole cell's rough r²SCAN force constants, by finite differences, in our DFT code, 2 runs (167 atoms): 195 to 209 s each on one H100.", "single points in r²SCAN, HSE06, DD-PBE0, HISS, with the search for lower states, in our DFT code, 6 runs (167 atoms): 42 to 131 s each on one H100."]}